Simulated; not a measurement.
{"formula": "Fr2NaInCl6", "space_group": "Fm-3m", "property": "effective masses", "method": {"name": "r²SCAN+rVV10 without spin–orbit coupling or phonons, as the bare bands' conductivity masses, averaged over each edge's carriers at 300 K", "program": "The DFT code and BoltzTraP2 26.3.1", "known_error": "In our tests against HSE06 with spin–orbit coupling, r²SCAN's mean masses were 8% off for the electrons of 12 semiconductors and 13% off for the holes of nine, which were mostly too light."}, "notes": ["The distance to the next band is the least at one k-point, among the states within 0.1 eV of the edge.", "Spin–orbit coupling on its heavy atoms can change the masses markedly.", "Spin–orbit coupling splits a degenerate valence top, and in our tests on nine cubic crystals made the holes' density-of-states mass 1.8 times lighter.", "The remaining notes are on the crystal's structure and ground state.", "Nearly all the compounds of Fr from which the hull is built are copies of like elements' compounds, so a missing competing phase is likelier than usual.", "The gap of a halide in r²SCAN+rVV10 is typically 25 to 35% too narrow, by our tests."], "structure": {"cell": {"a": 10.538}, "sites": [["Fr", "8c", 0.25, 0.25, 0.25], ["Na", "4a", 0, 0, 0], ["In", "4b", 0.5, 0.5, 0.5], ["Cl", "24e", 0.2604, 0, 0]], "relaxed_in": "r²SCAN+rVV10", "starting_structure": "a guess, made by putting other elements into another crystal's structure, with its cell estimated from like compounds, by learned potentials and a fit to DFT's volumes"}, "values": {"electron_mass_mₑ": 0.48, "electron_density_of_states_mass_mₑ": 0.46, "effective_density_of_conduction_states_at_300_K_per_cm3": 7.9e+18, "conduction_bottom_at": "Γ", "distance_to_the_next_conduction_band_eV": 2.78, "hole_mass_mₑ": 2.7, "hole_density_of_states_mass_mₑ": 9.5, "effective_density_of_valence_states_at_300_K_per_cm3": 7.4e+20, "valence_top_at": "Γ", "distance_to_the_next_valence_band_eV": 0.0}, "ground_state": {"method": "r²SCAN+rVV10", "program": "dft", "energy_above_hull_meV_per_atom": 0, "magnetic_order": "none"}, "notes_on_the_results": {"notes": ["Three bands meet at the valence top, to within 5 meV."]}, "run_times": {"this_property": ["r²SCAN+rVV10 single point with band energies, 3 runs (10 atoms, 3×3×3 k-mesh): from 20 s (bands at 3 k-points) to 24 s (bands at 16 k-points) on 4 vCPUs (Intel Xeon), summing to 65 s.", "r²SCAN+rVV10 single point with band energies, 4 runs (10 atoms, 3×3×3 k-mesh): from 12 s (bands at 84 k-points) to 36 s (bands at 320 k-points) on 16 vCPUs (Intel Xeon), summing to 98 s.", "BoltzTraP2, band interpolation and Boltzmann transport (10 atoms, 7 bands, 240 irreducible k-points): 10 s on 4 vCPUs (AMD EPYC).", "Together these used 31 vCPU-minutes."]}}